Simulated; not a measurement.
{"material": "Fm-3m Pd(111) on R-3m BaTiF₆(11-20)", "family": "metals on semiconductors and insulators", "design": {"substrate": "BaTiF6", "film": "Pd", "fit": 1}, "method": "One abrupt interface between two stoichiometric slabs in vacuum, at 0 K, with the film strained to the substrate. Indices are on the axes of each space group's standard setting. Each crystal was relaxed beforehand in r²SCAN+rVV10 in VASP. The learned potential PET-MAD ranked its faces and endings, and with D3 chose the arrangement, and but for magnetic metals and some other magnets set the film's thinning and inner displacements and each slab's far face, which DFT holds as they are. r²SCAN+rVV10 in our DFT code (PAW, 480 eV, dipole correction) relaxed up to 6 Å on each side of the interface, and the same atoms of each slab alone, for up to three pairs of endings. The values are those of the pair with the highest work of separation less the cost of its two cuts, which is the potential's less what the bare slabs gain in DFT. Band edges are those of the unstrained bulk crystals in HSE06, plus any spin–orbit shift from r²SCAN in VASP, lined up by the atoms' potentials in each slab's middle, and followed to the interface along any field there.", "check_against_measurements": {"summary": "The barriers were compared with published measurements on 249 pairs, whatever face was measured and with a pair's two barriers related by its measured gap, and were 0.45 eV off for electrons and 0.53 for holes (root mean square), with the largest misses on wide gaps. Their differences between two substrates under one metal beat predicting none, though for electrons only narrowly without the gaps of over 5 eV, but those between two metals on one substrate didn't: they were 0.44 eV off against 0.38, though 70% of those measured at 0.2 eV or more had the right sign. The works were compared with those of 62 pairs, mostly from liquid drops on ceramics or glass and then raised by 28% (the median by which the solid metals' calculated surface energies exceed their liquids' measured surface tensions), and were 0.76 J/m² too high on average, most of all on nitrides, SiC and diamond, and their differences were worse than predicting none (1.04 against 0.54 J/m²). The dipole is unchecked. Where two metals' barriers were calculated to differ by 0.65 eV or more, the measured difference was typically a third of that, so a ranking of metals is the calculation's, and may not hold in real contacts. The 25 electron barriers that were calculated at 0.6 eV or less, with 1.5 eV or more for holes, were 0.5 eV too low on average. About a fifth of the library was added after this comparison: most of its magnets, ordered alloys and semimetals, every crystal of over 24 atoms, and those with Pr, Nd or a noble gas. Eleven electron barriers with those metals, seven of them Cr's, were then 0.77 eV off, or 0.43 without Cr on BN, which was 2.2 eV too low. Three more were stopped unfinished.", "properties": {"electron barrier": {"bar": "missed, with an error in a change of substrate of 0.63 eV, against a bar of 0.40 and 1.31 for predicting no change", "least_change_taken_as_resolved": "0.65 eV"}, "hole barrier": {"bar": "missed, with an error in a change of substrate of 0.80 eV, against a bar of 0.40 and 1.71 for predicting no change", "least_change_taken_as_resolved": "0.8 eV"}}, "failed": {"a barrier's change between two metals on one substrate": "an error of 0.44 eV, against a bar of 0.40 and 0.38 for predicting no change", "work of separation": "an error in a change of 1.04 J/m², against a bar of 0.45 and 0.54 for predicting no change"}}, "known_limit": "Against measurements of liquid metals on crystals with a gap, this method's works of separation did worse than predicting no change. They are those of ideal, clean faces, and can be many times the measured ones, above all on diamond, SiC and nitrides.", "warnings": ["Nothing tests how far the two crystals would react in time, or whether this interface could be grown. Other faces, endings or oxygen contents can give very different values."], "substrate": {"formula": "BaTiF6", "space_group": "R-3m", "lattice_lengths_A": [7.346, 7.346, 7.177], "face": "(11-20)", "cells_in_the_ending": 1, "outer_planes_before_relaxing": "F₂, BaTiF₂ at 1.3 Å, F₂ at 2.6 Å", "on_the_relaxed_bare_face": "each element's outermost atom lies at a depth of 0.0 Å for F, 1.2 Å for Ti and 1.4 Å for Ba", "hse06_gap_eV": 6.64, "r2scan_rvv10_gap_without_spin_orbit_coupling_eV": 4.98, "spin_orbit_coupling_included": true, "bare_ionisation_energy_eV": 10.69, "bare_electron_affinity_eV": 4.05}, "film": {"formula": "Pd", "space_group": "Fm-3m", "lattice_lengths_A": [3.897, 3.897, 3.897], "face": "(111)", "cells_in_the_ending": 1, "outer_planes_before_relaxing": "Pd, Pd at 2.3 Å", "note": "The lattice lengths are the unstrained crystal's, and the bare levels the strained film's.", "bare_work_function_eV": 5.28}, "fit": "9 cells of Pd(111) on 2 of BaTiF₆(11-20), with [1-21] along [1-10-1], in 60.9 Å² and 134 atoms; the film is strained by +2.6% and +0.2% in the plane and −1.1% along its normal", "values": {"electron_barrier_eV": 0.87, "hole_barrier_eV": 5.77, "work_of_separation_J_per_m2": 0.48, "shortest_distance_across_A": 2.4, "interface_dipole_eV": 0.36}, "standard_errors": {}, "definitions": {"electron_barrier_eV": "The substrate's conduction edge less the Fermi level.", "hole_barrier_eV": "The Fermi level less the substrate's valence edge.", "work_of_separation_J_per_m2": "The energy to part the interface into two relaxed slabs, with the film still strained.", "shortest_distance_across_A": "The shortest distance between an atom of the substrate and one of the film.", "interface_dipole_eV": "How far joining raises the film's levels against the substrate's, from where a common vacuum level puts them."}, "search": ["the learned potential PET-MAD, with D3's dispersion, relaxed 32 placings, and has a work of separation of 0.67 J/m² for this one", "BaTiF₆ ends, before relaxing and in one cell of its face, in F₂, BaTiF₂ at 1.3 Å, F₂ at 2.6 Å"], "other_endings": [], "bonding": "shortest distance across 2.40 Å (Pd–F, the film's atom first); contacts within 1.17 times their covalent radii and 0.7 Å of both atoms' shortest: Pd–Ba 4.9 per nm² at 3.58–3.87 Å", "structure": {"cell_A": [[4.869, 0.0, 0.0], [2.182, 12.502, 0.0], [0.0, 0.0, 44.8]], "symbols": "F F Ba Ti F F F F F F Ba Ti F F F F F F Ba Ti F F F F F F Ba Ti F F F F F F Ba Ti F F F F F F Ba Ti F F F F F F Ba Ti F F F F F F Ba Ti F F F F F F Ba Ti F F F F F F Ba Ti F F F F Pd Pd Pd Pd Pd Pd Pd Pd Pd Pd Pd Pd Pd Pd Pd Pd Pd Pd Pd Pd Pd Pd Pd Pd Pd Pd Pd Pd Pd Pd Pd Pd Pd Pd Pd Pd Pd Pd Pd Pd Pd Pd Pd Pd Pd Pd Pd Pd Pd Pd Pd Pd Pd Pd", "substrate_atoms": 80, "positions_from_the_learned_potential_A": [[2.91, 3.91, 7.09], [0.61, 2.34, 7.1], [3.53, 6.25, 8.5], [1.77, 3.13, 8.28], [2.63, 1.44, 8.29], [0.9, 4.81, 8.3], [0.62, 2.49, 9.66], [2.92, 3.76, 9.66], [3.63, 0.62, 10.8], [4.76, 5.63, 10.8], [4.2, 3.13, 12.09], [1.09, 6.25, 12.09], [1.84, 4.53, 12.09], [1.69, 1.72, 12.09], [4.75, 5.63, 13.38], [3.64, 0.62, 13.38], [2.97, 3.74, 14.47], [0.56, 2.51, 14.47], [3.53, 6.25, 15.76], [1.76, 3.13, 15.76], [2.51, 1.41, 15.76], [1.02, 4.84, 15.76], [0.56, 2.51, 17.06], [2.97, 3.74, 17.06], [3.64, 0.62, 18.14], [4.75, 5.63, 18.14], [4.2, 3.12, 19.39], [1.09, 6.24, 19.41], [1.84, 4.54, 19.44], [1.68, 1.7, 19.47], [4.79, 5.61, 20.75], [3.63, 0.63, 20.73], [2.9, 3.79, 21.84], [0.57, 2.52, 21.89], [2.18, 12.5, 23.0], [1.79, 3.12, 23.18], [2.61, 1.44, 23.21], [0.96, 4.8, 23.36], [0.64, 2.35, 24.45], [3.04, 3.81, 24.4], [6.44, 10.16, 7.09], [4.13, 8.59, 7.1], [0.0, 0.0, 8.5], [5.29, 9.38, 8.28], [6.15, 7.69, 8.29], [4.42, 11.06, 8.3], [4.14, 8.74, 9.66], [6.44, 10.01, 9.66], [2.29, 6.87, 10.8], [3.42, 11.88, 10.8], [2.85, 9.38, 12.09], [4.62, 12.5, 12.09], [5.36, 10.78, 12.09], [5.21, 7.97, 12.09], [3.41, 11.88, 13.38], [2.3, 6.87, 13.38], [6.49, 9.99, 14.47], [4.08, 8.76, 14.47], [2.18, 12.5, 15.76], [5.29, 9.38, 15.76], [6.03, 7.66, 15.76], [4.54, 11.1, 15.76], [4.08, 8.76, 17.06], [6.49, 9.99, 17.06], [2.3, 6.87, 18.14], [3.41, 11.88, 18.14], [2.86, 9.37, 19.39], [4.62, 12.5, 19.41], [5.38, 10.79, 19.45], [5.21, 7.95, 19.46], [3.44, 11.86, 20.74], [2.28, 6.87, 20.74], [6.44, 10.0, 21.88], [4.11, 8.74, 21.86], [3.53, 6.25, 23.03], [5.26, 9.38, 23.18], [6.08, 7.69, 23.31], [4.43, 11.07, 23.26], [4.03, 8.67, 24.41], [6.43, 10.12, 24.44], [4.35, 4.78, 37.71], [5.19, 3.4, 35.49], [1.17, 2.02, 33.29], [4.36, 4.83, 31.1], [5.21, 3.48, 28.9], [3.64, 3.55, 26.69], [1.89, 6.17, 37.71], [2.73, 4.78, 35.49], [3.57, 3.41, 33.29], [1.91, 6.22, 31.1], [2.75, 4.87, 28.91], [1.16, 4.94, 26.67], [1.83, 8.95, 37.71], [2.67, 7.56, 35.49], [3.52, 6.19, 33.29], [1.86, 8.99, 31.1], [2.71, 7.64, 28.91], [6.0, 7.67, 26.68], [4.29, 7.56, 37.71], [5.14, 6.17, 35.49], [1.11, 4.8, 33.29], [4.31, 7.6, 31.1], [5.17, 6.25, 28.9], [3.58, 6.3, 26.68], [6.64, 11.72, 37.71], [2.62, 10.34, 35.49], [3.46, 8.96, 33.29], [6.67, 11.77, 31.09], [2.67, 10.41, 28.9], [5.93, 10.49, 26.7], [4.24, 10.33, 37.71], [5.08, 8.95, 35.49], [5.92, 7.57, 33.29], [4.26, 10.38, 31.1], [5.13, 9.03, 28.91], [3.53, 9.08, 26.7], [4.4, 2.0, 37.71], [0.38, 0.62, 35.49], [3.41, 11.74, 33.29], [4.42, 2.05, 31.09], [0.41, 0.69, 28.9], [3.69, 0.74, 26.67], [2.0, 0.61, 37.71], [5.02, 11.73, 35.49], [5.87, 10.35, 33.29], [2.02, 0.65, 31.09], [5.07, 11.81, 28.89], [3.47, 11.87, 26.66], [1.94, 3.39, 37.71], [2.79, 2.01, 35.49], [3.63, 0.63, 33.29], [1.95, 3.43, 31.09], [2.81, 2.09, 28.89], [1.23, 2.13, 26.71]], "relaxed_positions_A": [[2.91, 3.91, 7.09], [0.61, 2.34, 7.1], [3.53, 6.25, 8.5], [1.77, 3.13, 8.28], [2.63, 1.44, 8.29], [0.9, 4.81, 8.3], [0.62, 2.49, 9.66], [2.92, 3.76, 9.66], [3.63, 0.62, 10.8], [4.76, 5.63, 10.8], [4.2, 3.13, 12.09], [1.09, 6.25, 12.09], [1.84, 4.53, 12.09], [1.69, 1.72, 12.09], [4.75, 5.63, 13.38], [3.64, 0.62, 13.38], [2.97, 3.74, 14.47], [0.56, 2.51, 14.47], [3.53, 6.25, 15.76], [1.76, 3.13, 15.76], [2.51, 1.41, 15.76], [1.02, 4.84, 15.76], [0.56, 2.51, 17.06], [2.97, 3.74, 17.06], [3.64, 0.62, 18.14], [4.75, 5.63, 18.14], [4.2, 3.13, 19.45], [1.09, 6.25, 19.43], [1.83, 4.54, 19.41], [1.7, 1.71, 19.44], [4.78, 5.63, 20.74], [3.64, 0.61, 20.72], [2.91, 3.79, 21.77], [0.58, 2.51, 21.82], [2.18, 12.5, 23.08], [1.79, 3.12, 23.12], [2.59, 1.42, 23.13], [0.98, 4.82, 23.26], [0.63, 2.38, 24.38], [3.06, 3.79, 24.32], [6.44, 10.16, 7.09], [4.13, 8.59, 7.1], [0.0, 0.0, 8.5], [5.29, 9.38, 8.28], [6.15, 7.69, 8.29], [4.42, 11.06, 8.3], [4.14, 8.74, 9.66], [6.44, 10.01, 9.66], [2.29, 6.87, 10.8], [3.42, 11.88, 10.8], [2.85, 9.38, 12.09], [4.62, 12.5, 12.09], [5.36, 10.78, 12.09], [5.21, 7.97, 12.09], [3.41, 11.88, 13.38], [2.3, 6.87, 13.38], [6.49, 9.99, 14.47], [4.08, 8.76, 14.47], [2.18, 12.5, 15.76], [5.29, 9.38, 15.76], [6.03, 7.66, 15.76], [4.54, 11.1, 15.76], [4.08, 8.76, 17.06], [6.49, 9.99, 17.06], [2.3, 6.87, 18.14], [3.41, 11.88, 18.14], [2.85, 9.37, 19.45], [4.62, 12.5, 19.43], [5.36, 10.78, 19.43], [5.22, 7.96, 19.42], [3.42, 11.89, 20.73], [2.28, 6.86, 20.74], [6.47, 10.0, 21.82], [4.14, 8.72, 21.78], [3.53, 6.25, 23.11], [5.27, 9.38, 23.13], [6.08, 7.69, 23.25], [4.46, 11.08, 23.15], [4.01, 8.72, 24.33], [6.44, 10.12, 24.37], [4.34, 4.76, 37.72], [5.18, 3.38, 35.5], [1.16, 2.0, 33.3], [4.36, 4.81, 31.11], [5.2, 3.48, 28.9], [3.62, 3.54, 26.67], [1.87, 6.15, 37.72], [2.72, 4.76, 35.5], [3.56, 3.39, 33.3], [1.9, 6.2, 31.11], [2.75, 4.86, 28.92], [1.16, 4.94, 26.69], [1.82, 8.93, 37.72], [2.66, 7.54, 35.5], [3.51, 6.17, 33.3], [1.85, 8.98, 31.11], [2.71, 7.64, 28.92], [6.0, 7.67, 26.7], [4.28, 7.54, 37.72], [5.12, 6.15, 35.5], [1.1, 4.78, 33.3], [4.31, 7.6, 31.11], [5.17, 6.25, 28.92], [3.58, 6.3, 26.69], [6.63, 11.7, 37.72], [2.61, 10.32, 35.5], [3.45, 8.94, 33.3], [6.67, 11.75, 31.1], [2.67, 10.41, 28.9], [5.93, 10.5, 26.69], [4.22, 10.31, 37.72], [5.07, 8.93, 35.5], [5.91, 7.55, 33.3], [4.26, 10.37, 31.1], [5.12, 9.03, 28.91], [3.53, 9.08, 26.68], [4.39, 1.98, 37.72], [0.37, 0.6, 35.5], [3.39, 11.72, 33.3], [4.41, 2.03, 31.1], [0.41, 0.69, 28.91], [3.68, 0.75, 26.68], [1.99, 0.59, 37.72], [5.01, 11.71, 35.5], [5.86, 10.33, 33.3], [2.02, 0.64, 31.1], [5.07, 11.8, 28.91], [3.46, 11.88, 26.68], [1.93, 3.37, 37.72], [2.77, 1.99, 35.5], [3.62, 0.61, 33.3], [1.94, 3.42, 31.1], [2.79, 2.09, 28.9], [1.21, 2.13, 26.69]], "largest_force_eV_per_A": 0.045}, "notes_on_the_results": {"warnings": ["Alone, the slab of BaTiF₆ carries a field, by which its bare levels were moved 0.12 eV."]}, "run_times": ["structure search with the learned potential PET-MAD and D3 (134 atoms): 171 s on 16 vCPUs (AMD EPYC).", "r²SCAN+rVV10 potentials and edges of a bulk crystal in our DFT code (8 atoms): 5 s on 16 vCPUs (AMD EPYC).", "HSE06 band edges of a bulk crystal in our DFT code (8 atoms): 7 s on 16 vCPUs (AMD EPYC).", "r²SCAN+rVV10 relaxation of a slab in our DFT code, 3 runs (54 to 134 atoms): 47 to 1,025 s each on 16 vCPUs (Intel Xeon).", "r²SCAN+rVV10 single point of a slab in our DFT code (134 atoms): 677 s on 60 vCPUs (Intel Xeon).", "r²SCAN+rVV10 single point of a slab in our DFT code, 2 runs (54 to 80 atoms): 94 to 119 s each on 16 vCPUs (AMD EPYC, Intel Xeon)."]}